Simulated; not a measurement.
{"series": "Adsorption of HNMe2 on fluorinated SiO₂", "what_changes": "its form and face", "about": "These values are gathered from the members' own records, and the series may have further members that aren't given here. A pair of members is compared in the methods that have both. The methods disagree on it if two put it in opposite orders, each by more than any stated margin, and it's otherwise too close to tell if one is within that margin. Signs are counted likewise. A percentage is null where the mean size is within the margin. Agreement between methods doesn't show that they're right.", "quantities": [{"quantity": "adsorption energy, in eV", "methods_and_checks": ["Plane-wave PAW DFT, with one adsorbate in a periodic slab's cell. A learned potential proposed the poses, r²SCAN+rVV10 relaxed the best, and the other functionals took its lowest structure, which they relaxed again on metals and left as it was elsewhere, so another form may be lower in them. Each value is for the lowest structure found in which the adsorbate stays whole, counted from the clean slab and the free adsorbate, and is negative for binding. A member that reacted in every start, or in effect in its lowest structure, is missing. Reactions weren't searched for and no barrier was calculated, so a member with no remark on a lower product may be only metastable too. Members can also differ in their cell, as each one's coverage shows, and unlike surfaces in their slab's thickness and in how fully they're ended."], "members": [{"member": "α-quartz SiO₂(0001) with 9.7 F per nm²", "note": "0.7 per nm²; N bonded to the surface's Si at 2.02 Å, hydrogen-bonded; its class is unchecked against measurements", "r²SCAN+rVV10": -0.94, "rev-vdW-DF2": -0.82, "RPBE-D3": -0.67, "HSE06-D3": -0.82, "ωB97M-V": -0.93}, {"member": "α-cristobalite SiO₂(101) with 4.9 F per nm²", "note": "0.6 per nm²; N bonded to the surface's Si at 2.07 Å; its class is unchecked against measurements", "r²SCAN+rVV10": -0.7, "rev-vdW-DF2": -0.62, "RPBE-D3": -0.53, "HSE06-D3": -0.63, "ωB97M-V": -0.7}, {"member": "amorphous SiO₂ with 4.1 F per nm²", "note": "0.7 per nm²; N bonded to the surface's Si at 2.06 Å; counted from a metastable form of the clean slab; its class is unchecked against measurements", "r²SCAN+rVV10": -0.77, "rev-vdW-DF2": -0.71, "RPBE-D3": -0.6, "HSE06-D3": -0.73, "ωB97M-V": -0.78}], "agreement": {"margin": 0.05, "all methods": {"on_each_member's_sign": {"agree": 3, "disagree": 0}, "on_each_pair's_order": {"agree": 3, "disagree": 0}}, "rev-vdW-DF2 against r²SCAN+rVV10": {"on_each_member's_sign": {"agree": 3, "disagree": 0}, "on_each_pair's_order": {"agree": 3, "disagree": 0}, "mean_difference": 0.0867, "mean_absolute_difference_as_percent_of_the_mean_size": 10.8, "mean_absolute_difference_in_changes_between_members_as_percent_of_their_mean_size": 25.0}, "RPBE-D3 against r²SCAN+rVV10": {"on_each_member's_sign": {"agree": 3, "disagree": 0}, "on_each_pair's_order": {"agree": 3, "disagree": 0}, "mean_difference": 0.203, "mean_absolute_difference_as_percent_of_the_mean_size": 25.3, "mean_absolute_difference_in_changes_between_members_as_percent_of_their_mean_size": 41.7}, "HSE06-D3 against r²SCAN+rVV10": {"on_each_member's_sign": {"agree": 3, "disagree": 0}, "on_each_pair's_order": {"agree": 3, "disagree": 0}, "mean_difference": 0.0767, "mean_absolute_difference_as_percent_of_the_mean_size": 9.5, "mean_absolute_difference_in_changes_between_members_as_percent_of_their_mean_size": 33.3}, "ωB97M-V against r²SCAN+rVV10": {"on_each_member's_sign": {"agree": 3, "disagree": 0}, "on_each_pair's_order": {"agree": 3, "disagree": 0}, "mean_difference": 0.0, "mean_absolute_difference_as_percent_of_the_mean_size": 0.8, "mean_absolute_difference_in_changes_between_members_as_percent_of_their_mean_size": 8.3}}}]}